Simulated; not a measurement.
{"material": "amorphous As₂₉Ge₁₀Se₆₁", "family": "chalcogenide glasses", "design": {"Ge": 10, "As": 29, "Sb": 0, "Si": 0, "Ga": 0, "chalcogens": {"Se": 100}}, "nominal_atomic_percent": {"As": 29, "Ge": 10, "Se": 61.0}, "method": "One small cell of this glass, which a learned potential quenched from the melt. r²SCAN-D3 in the DFT code relaxed the atoms without spin, in a cell whose volume the potential had set, and HSE06 was run on the result. A gap lies between a cell's highest filled and lowest empty levels at Γ. The gap without tail states leaves about four orbitals per hundred atoms out of each band. The formation energy is from the elements' crystals, with no correction. The quench is many orders of magnitude faster than any real melt's, and the glass has no hydrogen or pores, so a deposited film may be denser or lighter. This composition may crystallise or unmix when it is really melted. In tests r²SCAN-D3 lowered the potential's resting cells by 20 to 75 meV/atom, so the potential's structures are approximate.", "check_against_measurements": "None of these values has been checked against measurements.", "atoms_in_the_cell": {"As": 24, "Ge": 8, "Se": 50}, "shows_crystalline_order": false, "formation_energy_ev_per_atom": -0.089, "r2scan_gap_ev": 1.02, "r2scan_gap_without_tail_states_ev": 1.777, "hse06_gap_ev": 1.484, "hse06_gap_without_tail_states_ev": 2.307, "relaxation": {"converged": true, "steps": 10, "energy_change_ev": -1.426, "largest_force_left_ev_per_angstrom": 0.044}, "structure_from_the_learned_potential": {"cubic_cell_side_angstrom": 13.669, "positions_angstrom": {"As": [[7.223, 12.942, 13.352], [5.615, 1.534, 5.655], [5.303, 8.253, 3.621], [4.001, 6.217, 2.733], [7.222, 2.851, 9.38], [12.888, 8.281, 1.653], [2.964, 10.61, 0.646], [8.013, 2.389, 3.508], [9.083, 7.013, 12.233], [13.237, 4.477, 7.322], [2.524, 1.314, 3.952], [4.077, 4.879, 13.023], [0.222, 7.809, 5.051], [3.637, 1.365, 9.841], [3.108, 10.62, 4.197], [10.0, 9.306, 9.586], [3.027, 11.843, 10.831], [2.529, 12.328, 6.943], [8.243, 8.415, 8.058], [9.437, 13.525, 5.728], [6.202, 9.241, 9.245], [11.956, 2.145, 12.612], [5.765, 6.009, 10.031], [10.023, 1.42, 7.674]], "Ge": [[0.486, 2.521, 1.76], [9.711, 10.97, 12.921], [13.143, 2.05, 9.422], [7.445, 6.162, 3.147], [6.539, 2.514, 11.734], [10.597, 6.427, 4.786], [13.213, 10.874, 13.524], [10.411, 10.098, 6.073]], "Se": [[1.307, 8.193, 2.929], [0.387, 2.447, 4.122], [8.3, 1.372, 12.835], [7.922, 11.508, 11.489], [2.73, 1.782, 1.56], [11.684, 0.208, 8.945], [1.269, 12.035, 4.876], [11.973, 4.109, 9.358], [4.389, 1.61, 12.151], [8.04, 0.652, 8.859], [9.906, 8.7, 0.032], [4.973, 2.909, 8.514], [10.602, 7.114, 10.414], [6.634, 7.955, 11.297], [2.119, 6.768, 6.127], [9.584, 5.257, 2.925], [4.176, 11.83, 2.372], [6.514, 4.674, 12.753], [1.392, 12.357, 0.045], [1.333, 10.448, 7.916], [1.063, 6.212, 8.159], [6.349, 0.608, 3.523], [4.734, 12.902, 9.444], [3.854, 3.045, 4.971], [1.012, 2.521, 7.701], [7.062, 8.194, 1.976], [4.512, 11.29, 6.045], [10.149, 1.316, 3.978], [12.429, 1.061, 1.027], [8.142, 10.412, 6.731], [0.449, 1.771, 11.572], [11.39, 12.178, 5.431], [2.762, 9.766, 9.633], [11.719, 11.761, 11.918], [10.361, 8.72, 4.129], [3.521, 5.839, 10.893], [12.852, 5.783, 4.288], [8.991, 12.198, 1.155], [5.802, 4.613, 2.428], [4.507, 10.874, 12.477], [0.21, 8.637, 13.131], [5.032, 7.434, 8.197], [6.602, 6.946, 5.216], [12.303, 10.606, 2.013], [0.378, 4.691, 0.774], [3.854, 7.014, 0.482], [12.045, 4.5, 13.267], [11.715, 9.305, 7.898], [9.946, 5.754, 6.822], [7.429, 3.122, 5.738]]}}, "structure_relaxed_by_dft": {"cubic_cell_side_angstrom": 13.669, "positions_angstrom": {"As": [[7.318, 13.139, 13.448], [5.809, 1.238, 5.725], [5.03, 7.838, 4.035], [3.824, 5.828, 2.888], [7.552, 2.97, 9.422], [12.797, 8.283, 1.607], [2.939, 10.433, 0.584], [8.042, 2.316, 3.405], [8.811, 7.175, 12.18], [12.679, 4.439, 7.103], [2.793, 1.052, 3.857], [4.1, 4.802, 13.172], [0.176, 7.777, 4.988], [3.855, 1.557, 9.722], [3.053, 10.407, 4.377], [9.818, 9.388, 9.536], [3.12, 12.273, 11.062], [2.574, 12.531, 6.889], [8.119, 8.57, 7.937], [9.442, 13.578, 5.65], [6.141, 9.361, 9.252], [12.113, 1.977, 12.455], [5.647, 6.129, 10.177], [10.186, 1.451, 7.527]], "Ge": [[0.782, 2.363, 1.694], [9.759, 11.114, 12.856], [13.251, 2.026, 9.184], [7.3, 6.066, 3.276], [6.777, 2.669, 11.762], [10.645, 6.398, 4.777], [13.215, 10.898, 13.487], [10.366, 10.172, 6.072]], "Se": [[1.228, 8.401, 2.859], [0.601, 2.086, 4.04], [8.363, 1.647, 13.19], [8.006, 11.828, 11.47], [3.067, 1.799, 1.518], [11.835, 0.151, 8.651], [1.199, 11.86, 4.953], [11.921, 4.01, 9.37], [4.629, 1.687, 12.001], [8.282, 0.78, 8.909], [9.563, 8.853, 13.661], [5.324, 3.072, 8.535], [10.157, 7.104, 10.268], [6.553, 8.143, 11.424], [1.943, 6.62, 6.129], [9.506, 5.317, 2.937], [4.175, 11.384, 2.434], [6.543, 4.889, 12.682], [1.425, 12.28, 0.188], [1.313, 10.855, 8.087], [0.425, 6.293, 7.877], [6.445, 0.469, 3.494], [4.74, 12.983, 9.309], [3.891, 2.655, 5.259], [1.087, 2.512, 7.528], [6.748, 8.213, 2.419], [4.571, 11.474, 5.975], [10.169, 1.263, 3.811], [12.658, 0.995, 0.874], [8.121, 10.629, 6.682], [0.528, 1.565, 11.336], [11.332, 12.157, 5.254], [2.525, 10.22, 10.017], [11.792, 11.801, 11.825], [10.418, 8.707, 4.187], [3.48, 5.926, 11.092], [12.844, 5.762, 4.113], [9.146, 12.314, 1.135], [5.715, 4.438, 2.494], [4.585, 11.033, 12.545], [0.111, 8.639, 13.08], [4.709, 7.658, 8.409], [6.458, 6.531, 5.46], [12.075, 10.593, 1.87], [0.648, 4.455, 0.528], [3.717, 6.835, 0.678], [12.215, 4.284, 13.203], [11.604, 9.421, 7.959], [10.258, 5.676, 6.918], [7.573, 2.916, 5.709]]}}, "run_times": ["a learned potential's quench at 0.5 K/ps in LAMMPS, 4 melts to a run, 4 runs (400 atoms): 4,540 to 6,723 s each on 4 vCPUs (AMD EPYC).", "a learned potential's quench of 6 small cells in LAMMPS (82 atoms): 177 s on 4 vCPUs (AMD EPYC).", "r²SCAN-D3 relaxation, 6 runs (77 to 82 atoms): 105 to 605 s each on 16 vCPUs (AMD EPYC, Intel Xeon).", "r²SCAN-D3 single point, 6 runs (77 to 82 atoms): 7 to 19 s each on 16 vCPUs (AMD EPYC, Intel Xeon).", "HSE06 single point, 6 runs (77 to 82 atoms): 38 to 56 s each on 16 vCPUs (AMD EPYC, Intel Xeon)."]}